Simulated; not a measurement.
{"series": "Guests in RhSi, between the sites", "what_changes": "the guest", "about": "These values are gathered from the members' own records, and the series may have further members that aren't given here. A pair of members is compared in the methods that have both. The methods disagree on it if two put it in opposite orders, each by more than any stated margin, and it's otherwise too close to tell if one is within that margin. Signs are counted likewise. A percentage is null where the mean size is within the margin. Agreement between methods doesn't show that they're right.", "quantities": [{"quantity": "the solution energy from the guest's element, in eV", "methods_and_checks": ["Calculated in the DFT code at 0 K, at r²SCAN's structures, which began from a learned potential's search. The other methods are single points. These solution energies haven't been checked against measurements."], "members": [{"member": "Li", "r²SCAN": 0.95, "PBEsol": 1.02, "RPBE": 0.96, "optB86b-vdW": 0.89}, {"member": "Be", "r²SCAN": 0.25, "PBEsol": 0.38, "RPBE": 0.25, "optB86b-vdW": 0.28}, {"member": "Na", "note": "In its lowest form the guest has taken a host atom's site, and pushed that atom out.", "r²SCAN": 4.39, "PBEsol": 4.66, "RPBE": 4.39, "optB86b-vdW": 4.35}, {"member": "Mg", "note": "In its lowest form the guest has taken a host atom's site, and pushed that atom out.", "r²SCAN": 2.81, "PBEsol": 3.02, "RPBE": 2.72, "optB86b-vdW": 2.75}, {"member": "Al", "note": "In its lowest form the guest has taken a host atom's site, and pushed that atom out.", "r²SCAN": 1.86, "PBEsol": 2.12, "RPBE": 1.81, "optB86b-vdW": 1.89}, {"member": "Ti", "r²SCAN": 2.47, "PBEsol": 2.85, "RPBE": 2.46, "optB86b-vdW": 2.52}, {"member": "V", "r²SCAN": 2.98, "PBEsol": 3.35, "RPBE": 2.89, "optB86b-vdW": 2.94}, {"member": "Cr", "r²SCAN": 3.25, "PBEsol": 3.47, "RPBE": 3.05, "optB86b-vdW": 3.13}, {"member": "Mn", "r²SCAN": 2.64, "PBEsol": 2.8, "RPBE": 2.48, "optB86b-vdW": 2.52}, {"member": "Fe", "r²SCAN": 2.27, "PBEsol": 2.18, "RPBE": 2.0, "optB86b-vdW": 1.98}, {"member": "Co", "r²SCAN": 1.75, "PBEsol": 1.63, "RPBE": 1.57, "optB86b-vdW": 1.5}, {"member": "Ni", "r²SCAN": 1.3, "PBEsol": 1.27, "RPBE": 1.23, "optB86b-vdW": 1.17}, {"member": "Cu", "r²SCAN": 1.94, "PBEsol": 2.0, "RPBE": 1.94, "optB86b-vdW": 1.91}, {"member": "Zn", "r²SCAN": 2.47, "PBEsol": 2.63, "RPBE": 2.51, "optB86b-vdW": 2.48}, {"member": "Ga", "note": "In its lowest form the guest has taken a host atom's site, and pushed that atom out.", "r²SCAN": 2.31, "PBEsol": 2.5, "RPBE": 2.31, "optB86b-vdW": 2.36}, {"member": "Ge", "note": "In its lowest form the guest has taken a host atom's site, and pushed that atom out.", "r²SCAN": 2.83, "PBEsol": 2.94, "RPBE": 2.74, "optB86b-vdW": 2.78}, {"member": "Nb", "note": "In its lowest form the guest has taken a host atom's site, and pushed that atom out.", "r²SCAN": 3.75, "PBEsol": 3.85, "RPBE": 3.44, "optB86b-vdW": 3.52}, {"member": "Mo", "note": "In its lowest form the guest has taken a host atom's site, and pushed that atom out.", "r²SCAN": 4.25, "PBEsol": 4.28, "RPBE": 3.91, "optB86b-vdW": 4.02}, {"member": "Ru", "note": "In its lowest form the guest has taken a host atom's site, and pushed that atom out.", "r²SCAN": 3.09, "PBEsol": 3.19, "RPBE": 2.85, "optB86b-vdW": 2.95}, {"member": "Pd", "note": "In its lowest form the guest has taken a host atom's site, and pushed that atom out.", "r²SCAN": 2.89, "PBEsol": 2.87, "RPBE": 2.61, "optB86b-vdW": 2.63}, {"member": "Ag", "note": "In its lowest form the guest has taken a host atom's site, and pushed that atom out.", "r²SCAN": 4.08, "PBEsol": 4.09, "RPBE": 3.8, "optB86b-vdW": 3.82}, {"member": "Cd", "note": "In its lowest form the guest has taken a host atom's site, and pushed that atom out.", "r²SCAN": 4.09, "PBEsol": 4.23, "RPBE": 3.94, "optB86b-vdW": 3.93}, {"member": "In", "note": "In its lowest form the guest has taken a host atom's site, and pushed that atom out.", "r²SCAN": 3.6, "PBEsol": 3.85, "RPBE": 3.65, "optB86b-vdW": 3.66}, {"member": "Sn", "note": "In its lowest form the guest has taken a host atom's site, and pushed that atom out.", "r²SCAN": 3.25, "PBEsol": 3.54, "RPBE": 3.23, "optB86b-vdW": 3.3}, {"member": "Sb", "note": "In its lowest form the guest has taken a host atom's site, and pushed that atom out.", "r²SCAN": 3.52, "PBEsol": 3.76, "RPBE": 3.46, "optB86b-vdW": 3.52}, {"member": "Ta", "note": "In its lowest form the guest has taken a host atom's site, and pushed that atom out.", "r²SCAN": 3.84, "PBEsol": 3.93, "RPBE": 3.52, "optB86b-vdW": 3.61}, {"member": "W", "note": "In its lowest form the guest has taken a host atom's site, and pushed that atom out.", "r²SCAN": 4.75, "PBEsol": 4.72, "RPBE": 4.35, "optB86b-vdW": 4.42}, {"member": "Re", "note": "In its lowest form the guest has taken a host atom's site, and pushed that atom out.", "r²SCAN": 4.05, "PBEsol": 4.11, "RPBE": 3.77, "optB86b-vdW": 3.86}, {"member": "Os", "note": "In its lowest form the guest has taken a host atom's site, and pushed that atom out.", "r²SCAN": 3.59, "PBEsol": 3.72, "RPBE": 3.35, "optB86b-vdW": 3.45}, {"member": "Ir", "note": "In its lowest form the guest has taken a host atom's site, and pushed that atom out.", "r²SCAN": 2.88, "PBEsol": 3.06, "RPBE": 2.67, "optB86b-vdW": 2.77}, {"member": "Pt", "note": "In its lowest form the guest has taken a host atom's site, and pushed that atom out.", "r²SCAN": 2.69, "PBEsol": 2.81, "RPBE": 2.47, "optB86b-vdW": 2.53}, {"member": "Au", "note": "In its lowest form the guest has taken a host atom's site, and pushed that atom out.", "r²SCAN": 3.9, "PBEsol": 3.87, "RPBE": 3.6, "optB86b-vdW": 3.61}], "agreement": {"margin": 0.05, "all methods": {"on_each_member's_sign": {"agree": 32, "disagree": 0}, "on_each_pair's_order": {"agree": 466, "disagree": 9, "too_close_to_tell": 21}}, "PBEsol against r²SCAN": {"on_each_member's_sign": {"agree": 32, "disagree": 0}, "on_each_pair's_order": {"agree": 471, "disagree": 5, "too_close_to_tell": 20}, "mean_difference": 0.125, "mean_absolute_difference_as_percent_of_the_mean_size": 4.9, "mean_absolute_difference_in_changes_between_members_as_percent_of_their_mean_size": 12.2}, "RPBE against r²SCAN": {"on_each_member's_sign": {"agree": 32, "disagree": 0}, "on_each_pair's_order": {"agree": 470, "disagree": 5, "too_close_to_tell": 21}, "mean_difference": -0.149, "mean_absolute_difference_as_percent_of_the_mean_size": 5.2, "mean_absolute_difference_in_changes_between_members_as_percent_of_their_mean_size": 12.9}, "optB86b-vdW against r²SCAN": {"on_each_member's_sign": {"agree": 32, "disagree": 0}, "on_each_pair's_order": {"agree": 470, "disagree": 4, "too_close_to_tell": 22}, "mean_difference": -0.114, "mean_absolute_difference_as_percent_of_the_mean_size": 4.4, "mean_absolute_difference_in_changes_between_members_as_percent_of_their_mean_size": 11.6}}}, {"quantity": "the migration barrier as an interstitial, along the easiest direction, in eV", "methods_and_checks": ["Calculated in the DFT code at 0 K, at r²SCAN's structures, which began from a learned potential's search. The other methods are single points. Interstitials' barriers in compounds haven't been checked against measurements."], "members": [{"member": "Li", "r²SCAN": 1.26, "PBEsol": 1.32, "RPBE": 1.14, "optB86b-vdW": 1.29}, {"member": "Be", "r²SCAN": 1.67, "PBEsol": 1.7, "RPBE": 1.57, "optB86b-vdW": 1.64}, {"member": "Na", "note": "In its lowest form the guest has taken a host atom's site, and pushed that atom out.", "r²SCAN": 1.16, "PBEsol": 1.05, "RPBE": 1.11, "optB86b-vdW": 0.96}, {"member": "Mg", "note": "In its lowest form the guest has taken a host atom's site, and pushed that atom out.", "r²SCAN": 0.68, "PBEsol": 0.67, "RPBE": 0.65, "optB86b-vdW": 0.55}, {"member": "Al", "note": "In its lowest form the guest has taken a host atom's site, and pushed that atom out.", "r²SCAN": 0.32, "PBEsol": 0.31, "RPBE": 0.27, "optB86b-vdW": 0.28}, {"member": "Ti", "r²SCAN": 0.58, "PBEsol": 0.39, "RPBE": 0.4, "optB86b-vdW": 0.37}, {"member": "V", "r²SCAN": 0.68, "PBEsol": 0.75, "RPBE": 0.74, "optB86b-vdW": 0.88}, {"member": "Cr", "r²SCAN": 0.76, "PBEsol": 1.04, "RPBE": 0.88, "optB86b-vdW": 1.08}, {"member": "Mn", "r²SCAN": 0.59, "PBEsol": 1.14, "RPBE": 0.85, "optB86b-vdW": 1.13}, {"member": "Fe", "r²SCAN": 1.34, "PBEsol": 1.59, "RPBE": 1.4, "optB86b-vdW": 1.61}, {"member": "Co", "r²SCAN": 1.54, "PBEsol": 1.88, "RPBE": 1.63, "optB86b-vdW": 1.84}, {"member": "Ni", "r²SCAN": 1.67, "PBEsol": 1.65, "RPBE": 1.51, "optB86b-vdW": 1.64}, {"member": "Cu", "r²SCAN": 1.04, "PBEsol": 1.02, "RPBE": 0.89, "optB86b-vdW": 1.01}, {"member": "Zn", "r²SCAN": 0.32, "PBEsol": 0.31, "RPBE": 0.24, "optB86b-vdW": 0.31}, {"member": "Ga", "note": "In its lowest form the guest has taken a host atom's site, and pushed that atom out.", "r²SCAN": 0.6, "PBEsol": 0.56, "RPBE": 0.56, "optB86b-vdW": 0.53}, {"member": "Ge", "note": "In its lowest form the guest has taken a host atom's site, and pushed that atom out.", "r²SCAN": 1.05, "PBEsol": 0.98, "RPBE": 0.98, "optB86b-vdW": 0.96}, {"member": "Nb", "note": "In its lowest form the guest has taken a host atom's site, and pushed that atom out.", "r²SCAN": 1.17, "PBEsol": 1.33, "RPBE": 1.15, "optB86b-vdW": 1.22}, {"member": "Mo", "note": "In its lowest form the guest has taken a host atom's site, and pushed that atom out.", "r²SCAN": 0.88, "PBEsol": 0.93, "RPBE": 0.86, "optB86b-vdW": 0.9}, {"member": "Ru", "note": "In its lowest form the guest has taken a host atom's site, and pushed that atom out.", "r²SCAN": 1.28, "PBEsol": 1.32, "RPBE": 1.23, "optB86b-vdW": 1.31}, {"member": "Pd", "note": "In its lowest form the guest has taken a host atom's site, and pushed that atom out.", "r²SCAN": 0.61, "PBEsol": 0.59, "RPBE": 0.62, "optB86b-vdW": 0.71}, {"member": "Ag", "note": "In its lowest form the guest has taken a host atom's site, and pushed that atom out.", "r²SCAN": 0.89, "PBEsol": 0.74, "RPBE": 0.9, "optB86b-vdW": 0.82}, {"member": "Cd", "note": "In its lowest form the guest has taken a host atom's site, and pushed that atom out.", "r²SCAN": 1.65, "PBEsol": 1.52, "RPBE": 1.63, "optB86b-vdW": 1.54}, {"member": "In", "note": "In its lowest form the guest has taken a host atom's site, and pushed that atom out.", "r²SCAN": 2.06, "PBEsol": 2.13, "RPBE": 1.91, "optB86b-vdW": 2.05}, {"member": "Sn", "note": "In its lowest form the guest has taken a host atom's site, and pushed that atom out.", "r²SCAN": 2.42, "PBEsol": 2.43, "RPBE": 2.2, "optB86b-vdW": 2.36}, {"member": "Sb", "note": "In its lowest form the guest has taken a host atom's site, and pushed that atom out.", "r²SCAN": 2.69, "PBEsol": 2.62, "RPBE": 2.39, "optB86b-vdW": 2.58}, {"member": "Ta", "note": "In its lowest form the guest has taken a host atom's site, and pushed that atom out.", "r²SCAN": 1.16, "PBEsol": 1.39, "RPBE": 1.12, "optB86b-vdW": 1.15}, {"member": "W", "note": "In its lowest form the guest has taken a host atom's site, and pushed that atom out.", "r²SCAN": 0.94, "PBEsol": 1.0, "RPBE": 0.93, "optB86b-vdW": 1.01}, {"member": "Re", "note": "In its lowest form the guest has taken a host atom's site, and pushed that atom out.", "r²SCAN": 1.39, "PBEsol": 1.45, "RPBE": 1.34, "optB86b-vdW": 1.42}, {"member": "Os", "note": "In its lowest form the guest has taken a host atom's site, and pushed that atom out.", "r²SCAN": 1.6, "PBEsol": 1.6, "RPBE": 1.5, "optB86b-vdW": 1.59}, {"member": "Ir", "note": "In its lowest form the guest has taken a host atom's site, and pushed that atom out.", "r²SCAN": 1.31, "PBEsol": 1.25, "RPBE": 1.22, "optB86b-vdW": 1.3}, {"member": "Pt", "note": "In its lowest form the guest has taken a host atom's site, and pushed that atom out.", "r²SCAN": 0.93, "PBEsol": 0.86, "RPBE": 0.87, "optB86b-vdW": 0.96}, {"member": "Au", "note": "In its lowest form the guest has taken a host atom's site, and pushed that atom out.", "r²SCAN": 0.87, "PBEsol": 0.84, "RPBE": 0.83, "optB86b-vdW": 0.85}], "agreement": {"margin": 0.05, "all methods": {"on_each_member's_sign": {"agree": 32, "disagree": 0}, "on_each_pair's_order": {"agree": 414, "disagree": 37, "too_close_to_tell": 45}}, "PBEsol against r²SCAN": {"on_each_member's_sign": {"agree": 32, "disagree": 0}, "on_each_pair's_order": {"agree": 429, "disagree": 25, "too_close_to_tell": 42}, "mean_difference": 0.0391, "mean_absolute_difference_as_percent_of_the_mean_size": 8.8, "mean_absolute_difference_in_changes_between_members_as_percent_of_their_mean_size": 25.6}, "RPBE against r²SCAN": {"on_each_member's_sign": {"agree": 32, "disagree": 0}, "on_each_pair's_order": {"agree": 439, "disagree": 5, "too_close_to_tell": 52}, "mean_difference": -0.0497, "mean_absolute_difference_as_percent_of_the_mean_size": 7.6, "mean_absolute_difference_in_changes_between_members_as_percent_of_their_mean_size": 18.1}, "optB86b-vdW against r²SCAN": {"on_each_member's_sign": {"agree": 32, "disagree": 0}, "on_each_pair's_order": {"agree": 425, "disagree": 25, "too_close_to_tell": 46}, "mean_difference": 0.0231, "mean_absolute_difference_as_percent_of_the_mean_size": 8.7, "mean_absolute_difference_in_changes_between_members_as_percent_of_their_mean_size": 25.7}}}]}